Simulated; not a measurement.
{"step": "Al(CH3)F2* → AlF2* + CH3*", "face": "Pt(111)", "method": "r²SCAN+rVV10 single points in two plane-wave PAW programs, our DFT code and VASP 6.6.1 (at 600 eV, mostly on its GW or hard potentials, with real-space projectors and from a rough start in RPBE), on a saddle and the minima on its two sides, as rev-vdW-DF2 made them from a learned potential's path. They share the slab of 76 atoms, the k-mesh and the smearing. Both values are without spin, so that they can be compared. rev-vdW-DF2 found no moment at the saddle, though r²SCAN may have a lower, magnetic state. The minima needn't be the lowest states of the reactants and products, and a star marks what is adsorbed. This tests the programs, and says nothing of the functional's own error.", "bonded": {"before": "Al to 2 Pt; C to 1 Pt", "top": "Al to 3 Pt; C to 1 Pt", "after": "Al to 3 Pt; C to 1 Pt"}, "top_above_the_minimum_before_it_eV": {"our DFT code": 0.097, "VASP": 0.104, "difference": "0.007 eV, 7.0% of their mean size"}, "top_above_the_minimum_after_it_eV": {"our DFT code": 0.454, "VASP": 0.46, "difference": "0.006 eV, 1.3% of their mean size"}, "run_times": ["r²SCAN+rVV10 single point on a slab in our DFT code, with a search for lower electronic states, 3 runs (83 atoms): 244 to 848 s each on 16 vCPUs (AMD EPYC, Intel Xeon)."]}